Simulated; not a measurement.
{"formula": "Ca2VO4Br", "space_group": "Pbcm", "property": "effective masses", "method": {"name": "r²SCAN without spin–orbit coupling or phonons, as the bare bands' conductivity masses, averaged over each edge's carriers at 300 K", "program": "The DFT code and BoltzTraP2 26.3.1"}, "notes": ["A carrier's mass is the harmonic mean over directions.", "The distance to the next band is the least at one k-point, among the states within 0.1 eV of the edge.", "Values are capped at 50 mₑ. A heavier mass is only rough, and the interpolation's noise can make it far too light.", "Coordinates of k are in the reciprocal axes of the conventional cell.", "The remaining notes are on the crystal's structure and ground state.", "In our tests on thirteen oxides of pentavalent V, the gap in r²SCAN was from 13% narrower than the measured one to 30% wider, and more often wider."], "caution": "Some of these results are doubtful; see the notes after them.", "structure": {"cell": {"a": 6.253, "b": 7.169, "c": 11.229}, "sites": [["Ca", "4c", 0.1174, 0.25, 0], ["Ca", "4d", 0.3844, 0.5263, 0.25], ["V", "4c", 0.6196, 0.25, 0], ["O", "8e", 0.2165, 0.566, 0.0269], ["O", "8e", 0.4545, 0.2345, 0.6224], ["Br", "4d", 0.0523, 0.8533, 0.25]], "relaxed_in": "r²SCAN", "starting_structure": "a guess, made by putting other elements into another crystal's structure, and relaxing or resizing it with learned potentials"}, "values": {"electron_mass_mₑ": 10, "electron_masses_by_direction_mₑ": {"along b": 5.4, "along c": 18, "along a": 19}, "electron_density_of_states_mass_mₑ": 12, "effective_density_of_conduction_states_at_300_K_per_cm3": 1e+21, "conduction_bottom_at": "zone-boundary point k = (0.5, 0, 0)", "distance_to_the_next_conduction_band_eV": 0.0, "hole_mass_mₑ": 1.5, "hole_masses_by_direction_mₑ": {"along b": 0.51, "along c": 30, "along a": "over 50"}, "hole_density_of_states_mass_mₑ": 5.8, "effective_density_of_valence_states_at_300_K_per_cm3": 3.5e+20, "valence_top_at": "Γ", "distance_to_the_next_valence_band_eV": 0.0}, "ground_state": {"method": "r²SCAN", "program": "dft", "energy_above_hull_meV_per_atom": 0, "magnetic_order": "none"}, "notes_on_the_results": {"notes": ["The conduction band comes within 0.02 eV of its bottom at Γ too.", "Holes, whose edge lies at Γ: 0.51 mₑ along b, 29.5 along c and 110 along a, with a harmonic mean of 1.48. Their density-of-states mass, with all bands and valleys, is 5.76 mₑ. At the edge's own wavevector, the next band lies 0.07 eV lower. Among the states within 0.1 eV of the edge, that vertical distance falls to zero.", "HSE06 puts a band edge in another valley, so the masses may differ from these."], "on_the_method": {"known_error": "We have no test on bands as narrow as its electrons', whose masses depend strongly on the functional, and whose real carriers often hop as small polarons, while in our tests the holes' masses of nine semiconductors were 13% off HSE06's."}}, "run_times": {"this_property": ["r²SCAN single point with band energies, 5 runs (32 atoms, 16 k-points): from 8 s (bands at 30 k-points) to 2.6 min (bands at 320 k-points) on 16 vCPUs, summing to 7.6 min.", "BoltzTraP2, band interpolation and Boltzmann transport (32 atoms, 10 bands, 430 irreducible k-points): 4 s on 4 vCPUs (Intel Xeon).", "Together these used 2.0 vCPU-hours."]}}